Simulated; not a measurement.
{"material": "P-3m1 Ta₂C(01-11) on P-4m2 CdZnTe₂(100) [zincblende (110)]", "family": "metals on semiconductors and insulators", "design": {"substrate": "CdZnTe2", "film": "Ta2C", "fit": 1}, "method": "One abrupt interface between two stoichiometric slabs in vacuum, at 0 K, with the film strained to the substrate. Indices are on the axes of each space group's standard setting. Each crystal was relaxed beforehand in r²SCAN+rVV10 in VASP. The learned potential PET-MAD ranked its faces and endings, and with D3 chose the arrangement, and but for magnetic metals and some other magnets set the film's thinning and inner displacements and each slab's far face, which DFT holds as they are. r²SCAN+rVV10 in our DFT code (PAW, 480 eV, dipole correction) relaxed up to 6 Å on each side of the interface, and the same atoms of each slab alone, for up to three pairs of endings. The values are those of the pair with the highest work of separation less the cost of its two cuts, which is the potential's less what the bare slabs gain in DFT. Band edges are those of the unstrained bulk crystals in HSE06, plus any spin–orbit shift from r²SCAN in VASP, lined up by the atoms' potentials in each slab's middle, and followed to the interface along any field there.", "check_against_measurements": {"summary": "The barriers were compared with published measurements on 249 pairs, whatever face was measured and with a pair's two barriers related by its measured gap, and were 0.45 eV off for electrons and 0.53 for holes (root mean square), with the largest misses on wide gaps. Their differences between two substrates under one metal beat predicting none, though for electrons only narrowly without the gaps of over 5 eV, but those between two metals on one substrate didn't: they were 0.44 eV off against 0.38, though 70% of those measured at 0.2 eV or more had the right sign. The works were compared with those of 62 pairs, mostly from liquid drops on ceramics or glass and then raised by 28% (the median by which the solid metals' calculated surface energies exceed their liquids' measured surface tensions), and were 0.76 J/m² too high on average, most of all on nitrides, SiC and diamond, and their differences were worse than predicting none (1.04 against 0.54 J/m²). The dipole is unchecked. Where two metals' barriers were calculated to differ by 0.65 eV or more, the measured difference was typically a third of that, so a ranking of metals is the calculation's, and may not hold in real contacts. The 25 electron barriers that were calculated at 0.6 eV or less, with 1.5 eV or more for holes, were 0.5 eV too low on average. About a fifth of the library was added after this comparison: most of its magnets, ordered alloys and semimetals, every crystal of over 24 atoms, and those with Pr, Nd or a noble gas. Eleven electron barriers with those metals, seven of them Cr's, were then 0.77 eV off, or 0.43 without Cr on BN, which was 2.2 eV too low. Three more were stopped unfinished.", "properties": {"electron barrier": {"bar": "missed, with an error in a change of substrate of 0.63 eV, against a bar of 0.40 and 1.31 for predicting no change", "least_change_taken_as_resolved": "0.65 eV"}, "hole barrier": {"bar": "missed, with an error in a change of substrate of 0.80 eV, against a bar of 0.40 and 1.71 for predicting no change", "least_change_taken_as_resolved": "0.8 eV"}}, "failed": {"a barrier's change between two metals on one substrate": "an error of 0.44 eV, against a bar of 0.40 and 0.38 for predicting no change", "work of separation": "an error in a change of 1.04 J/m², against a bar of 0.45 and 0.54 for predicting no change"}}, "known_limit": "Against measurements of liquid metals on crystals with a gap, this method's works of separation did worse than predicting no change. They are those of ideal, clean faces, and can be many times the measured ones, above all on diamond, SiC and nitrides.", "warnings": ["Under this face, CdZnTe₂'s ordered cell has planes with unlike shares of Cd and Zn, where a random alloy's are alike. So its bare levels and the values belong to this ordering and ending, and needn't be the alloy's.", "CdZnTe₂ is a small ordered cell, which stands for a crystal whose mixed atoms are usually disordered. Its gap and band edges may differ from a random one's by a few tenths of an eV.", "Nothing tests how far the two crystals would react in time, or whether this interface could be grown. Other faces, endings or oxygen contents can give very different values."], "caution": "Some of these results are doubtful; see the notes after them.", "substrate": {"formula": "CdZnTe2", "space_group": "P-4m2", "lattice_lengths_A": [4.431, 4.431, 6.381], "face": "(100)", "cells_in_the_ending": 1, "outer_planes_before_relaxing": "ZnTe, CdTe at 2.2 Å", "on_the_relaxed_bare_face": "each element's outermost atom lies at a depth of 0.0 Å for Te, 0.8 Å for Zn and 2.3 Å for Cd", "hse06_gap_eV": 1.53, "r2scan_rvv10_gap_without_spin_orbit_coupling_eV": 1.36, "spin_orbit_coupling_included": true, "bare_ionisation_energy_eV": 5.42, "bare_electron_affinity_eV": 3.89}, "film": {"formula": "Ta2C", "space_group": "P-3m1", "lattice_lengths_A": [3.103, 3.103, 4.935], "face": "(01-11)", "cells_in_the_ending": 1, "outer_planes_before_relaxing": "TaC, Ta at 0.4 Å, TaC at 2.5 Å, Ta at 2.7 Å", "on_the_relaxed_bare_face": "each element's outermost atom lies at a depth of 0.0 Å for C and 0.1 Å for Ta", "note": "The lattice lengths are the unstrained crystal's, and the bare levels the strained film's.", "bare_work_function_eV": 4.56}, "fit": "8 cells of Ta₂C(01-11) on 5 of CdZnTe₂(100), with [2-1-10] along [001], in 141.3 Å² and 220 atoms; the film is strained by +2.8% and −1.4% in the plane and −0.1% along its normal", "values": {"electron_barrier_eV": 0.25, "hole_barrier_eV": 1.28, "work_of_separation_J_per_m2": 1.38, "shortest_distance_across_A": 2.55, "interface_dipole_eV": 0.42}, "standard_errors": {"electron_barrier_eV": 0.2, "hole_barrier_eV": 0.2, "interface_dipole_eV": 0.2}, "definitions": {"electron_barrier_eV": "The substrate's conduction edge less the Fermi level.", "hole_barrier_eV": "The Fermi level less the substrate's valence edge.", "work_of_separation_J_per_m2": "The energy to part the interface into two relaxed slabs, with the film still strained.", "shortest_distance_across_A": "The shortest distance between an atom of the substrate and one of the film.", "interface_dipole_eV": "How far joining raises the film's levels against the substrate's, from where a common vacuum level puts them.", "standard_errors": "Rough allowances for tied endings, a field in a slab, charge in r²SCAN's bands or a semimetal's gap on the k-mesh. They aren't statistical, and leave out the method's own error."}, "search": ["the learned potential PET-MAD, with D3's dispersion, relaxed 32 placings of 2 pairs of endings, and has a work of separation of 1.55 J/m² for this one", "CdZnTe₂ ends, before relaxing and in one cell of its face, in ZnTe, CdTe at 2.2 Å", "Ta₂C ends, before relaxing and in one cell of its face, in TaC, Ta at 0.4 Å, TaC at 2.5 Å, Ta at 2.7 Å", "CdZnTe₂'s indices are on its ordered cell's axes, and its (100) is the (110) face of its parent zincblende"], "other_endings": ["in the same DFT with CdZnTe₂ ending in CdTe, ZnTe at 2.2 Å, which ranks 0.06 J/m² behind: electron barrier 0.41 eV, hole barrier 1.12 eV, dipole +0.37 eV and work of separation 1.32 J/m², with a bare ionisation energy of 5.32 eV for CdZnTe₂ and C–Cd nearest across (its joined cell's furthest atom, of Te, moved 1.68 Å; less sure, for a rearranged joined cell)"], "bonding": "shortest distance across 2.55 Å (C–Zn, the film's atom first); contacts within 1.17 times their covalent radii and 0.7 Å of both atoms' shortest: Ta–Zn 9.9 per nm² at 2.69–3.01 Å, Ta–Te 9.9 per nm² at 2.72–3.13 Å", "structure": {"cell_A": [[0.0, 6.381, 0.0], [-22.153, 0.0, 0.0], [0.0, 0.0, 46.08]], "symbols": "Cd Te Zn Te Cd Te Zn Te Cd Te Zn Te Cd Te Zn Te Cd Te Zn Te Cd Te Zn Te Cd Te Zn Te Cd Te Zn Te Cd Te Zn Te Cd Te Zn Te Cd Te Zn Te Cd Te Zn Te Cd Te Zn Te Cd Te Zn Te Cd Te Zn Te Cd Te Zn Te Cd Te Zn Te Cd Te Zn Te Cd Te Zn Te Cd Te Zn Te Cd Te Zn Te Cd Te Zn Te Cd Te Zn Te Cd Te Zn Te Cd Te Zn Te Ta C Ta Ta C Ta Ta C Ta Ta C Ta Ta C Ta Ta C Ta Ta C Ta Ta C Ta Ta C Ta Ta C Ta Ta C Ta Ta C Ta Ta C Ta Ta C Ta Ta C Ta Ta C Ta Ta C Ta Ta C Ta Ta C Ta Ta C Ta Ta C Ta Ta C Ta Ta C Ta Ta C Ta Ta C Ta Ta C Ta Ta C Ta Ta C Ta Ta C Ta Ta C Ta Ta C Ta Ta C Ta Ta C Ta Ta C Ta Ta C Ta Ta C Ta Ta C Ta Ta C Ta Ta C Ta Ta C Ta", "substrate_atoms": 100, "positions_from_the_learned_potential_A": [[-17.73, 5.92, 7.84], [-15.51, 4.46, 7.12], [-15.51, 3.23, 9.42], [-17.73, 1.75, 9.48], [-17.72, 0.0, 11.69], [-15.51, 4.65, 11.69], [-15.51, 3.19, 13.9], [-17.72, 1.73, 13.9], [-17.72, 0.0, 16.12], [-15.51, 4.65, 16.12], [-15.51, 3.19, 18.33], [-17.72, 1.73, 18.33], [-17.72, 0.0, 20.55], [-15.51, 4.65, 20.55], [-15.47, 3.13, 22.72], [-17.72, 1.76, 22.77], [-17.76, 6.36, 24.91], [-15.47, 4.77, 24.86], [-15.09, 4.58, 27.43], [-19.08, 1.46, 27.05], [-13.3, 5.92, 7.84], [-11.08, 4.46, 7.12], [-11.08, 3.23, 9.42], [-13.29, 1.75, 9.48], [-13.29, 0.0, 11.69], [-11.08, 4.65, 11.69], [-11.08, 3.19, 13.9], [-13.29, 1.73, 13.9], [-13.29, 0.0, 16.12], [-11.08, 4.65, 16.12], [-11.08, 3.19, 18.33], [-13.29, 1.73, 18.33], [-13.29, 0.0, 20.55], [-11.08, 4.65, 20.55], [-11.11, 3.39, 22.91], [-13.21, 1.75, 22.87], [-13.19, 0.08, 25.14], [-11.05, 4.61, 25.36], [-8.78, 4.54, 27.26], [-14.84, 1.49, 27.27], [-8.86, 5.92, 7.84], [-6.65, 4.46, 7.12], [-6.65, 3.23, 9.42], [-8.86, 1.75, 9.48], [-8.86, 0.0, 11.69], [-6.65, 4.65, 11.69], [-6.65, 3.19, 13.9], [-8.86, 1.73, 13.9], [-8.86, 0.0, 16.12], [-6.65, 4.65, 16.12], [-6.65, 3.19, 18.33], [-8.86, 1.73, 18.33], [-8.86, 0.0, 20.55], [-6.65, 4.65, 20.55], [-6.68, 3.21, 22.74], [-8.93, 1.83, 22.72], [-9.0, 0.03, 24.75], [-6.7, 4.69, 24.94], [-5.64, 3.56, 27.13], [-8.74, 1.57, 27.22], [-4.43, 5.92, 7.84], [-2.22, 4.46, 7.12], [-2.22, 3.23, 9.42], [-4.43, 1.75, 9.48], [-4.43, 0.0, 11.69], [-2.22, 4.65, 11.69], [-2.22, 3.19, 13.9], [-4.43, 1.73, 13.9], [-4.43, 0.0, 16.12], [-2.22, 4.65, 16.12], [-2.22, 3.19, 18.33], [-4.43, 1.73, 18.33], [-4.43, 0.0, 20.55], [-2.22, 4.65, 20.55], [-2.14, 3.03, 22.57], [-4.48, 1.77, 22.72], [-4.35, 6.21, 24.61], [-2.29, 4.37, 24.76], [-3.08, 3.29, 27.22], [-3.33, 0.1, 27.37], [-0.0, 5.92, 7.84], [-19.94, 4.46, 7.12], [-19.94, 3.23, 9.42], [-0.0, 1.75, 9.48], [0.0, 0.0, 11.69], [-19.94, 4.65, 11.69], [-19.94, 3.19, 13.9], [0.0, 1.73, 13.9], [0.0, 0.0, 16.12], [-19.94, 4.65, 16.12], [-19.94, 3.19, 18.33], [0.0, 1.73, 18.33], [0.0, 0.0, 20.55], [-19.94, 4.65, 20.55], [-19.99, 3.15, 22.7], [-22.13, 1.61, 22.78], [-0.21, 6.28, 25.08], [-20.03, 4.72, 24.83], [-20.31, 3.89, 27.3], [-0.34, 2.09, 26.85], [-4.98, 4.76, 38.93], [-0.87, 4.76, 38.96], [-2.34, 3.16, 38.65], [-0.7, 4.76, 36.68], [-2.2, 3.17, 36.55], [-3.71, 4.76, 36.35], [-1.95, 3.16, 34.38], [-3.46, 4.77, 34.18], [-4.97, 3.18, 33.97], [-3.23, 4.77, 31.99], [-4.74, 3.18, 31.8], [-0.7, 3.19, 31.68], [-4.59, 3.16, 29.62], [-6.08, 1.57, 29.45], [-1.94, 4.85, 29.35], [-16.05, 4.76, 38.93], [-11.94, 4.76, 38.96], [-13.42, 3.16, 38.65], [-11.77, 4.76, 36.68], [-13.28, 3.17, 36.55], [-14.79, 4.76, 36.35], [-13.02, 3.16, 34.38], [-14.54, 4.77, 34.18], [-16.05, 3.18, 33.97], [-14.3, 4.76, 32.0], [-15.8, 3.16, 31.81], [-11.77, 3.16, 31.68], [-15.65, 3.12, 29.69], [-17.13, 1.53, 29.52], [-13.02, 4.77, 29.4], [-10.52, 6.35, 38.93], [-6.41, 6.36, 38.96], [-7.88, 4.76, 38.65], [-6.23, 6.35, 36.68], [-7.74, 4.76, 36.55], [-9.25, 6.36, 36.35], [-7.48, 4.75, 34.38], [-9.0, 6.36, 34.18], [-10.51, 4.78, 33.97], [-8.76, 6.37, 32.0], [-10.27, 4.77, 31.82], [-6.24, 4.76, 31.66], [-10.13, 4.77, 29.72], [-11.61, 3.2, 29.4], [-7.51, 6.35, 29.28], [-4.98, 1.57, 38.93], [-0.87, 1.57, 38.96], [-2.34, 6.35, 38.65], [-0.7, 1.57, 36.68], [-2.2, 6.36, 36.55], [-3.71, 1.57, 36.35], [-1.95, 6.35, 34.38], [-3.46, 1.58, 34.18], [-4.97, 6.37, 33.97], [-3.23, 1.58, 31.99], [-4.75, 6.37, 31.85], [-0.7, 0.03, 31.67], [-4.66, 6.36, 29.73], [-6.08, 4.77, 29.42], [-1.9, 1.66, 29.26], [-21.59, 6.35, 38.93], [-17.48, 6.36, 38.96], [-18.96, 4.76, 38.65], [-17.31, 6.35, 36.68], [-18.82, 4.76, 36.55], [-20.32, 6.36, 36.35], [-18.56, 4.75, 34.38], [-20.07, 6.36, 34.18], [-21.59, 4.78, 33.97], [-19.83, 0.01, 32.0], [-21.34, 4.79, 31.83], [-17.31, 4.75, 31.66], [-21.18, 4.82, 29.74], [-0.5, 3.29, 29.53], [-18.55, 6.3, 29.3], [-16.05, 1.57, 38.93], [-11.94, 1.57, 38.96], [-13.42, 6.35, 38.65], [-11.77, 1.57, 36.68], [-13.28, 6.36, 36.55], [-14.79, 1.57, 36.35], [-13.02, 6.35, 34.38], [-14.54, 1.58, 34.18], [-16.05, 6.37, 33.97], [-14.3, 1.56, 32.0], [-15.8, 6.35, 31.8], [-11.78, 6.37, 31.68], [-15.65, 6.33, 29.65], [-17.13, 4.72, 29.38], [-12.99, 1.58, 29.36], [-10.52, 3.16, 38.93], [-6.41, 3.16, 38.96], [-7.88, 1.57, 38.65], [-6.23, 3.16, 36.68], [-7.74, 1.57, 36.55], [-9.25, 3.17, 36.35], [-7.48, 1.56, 34.38], [-9.0, 3.17, 34.18], [-10.51, 1.59, 33.97], [-8.76, 3.17, 32.0], [-10.27, 1.58, 31.82], [-6.25, 1.58, 31.67], [-10.15, 1.57, 29.69], [-11.61, 6.33, 29.4], [-7.5, 3.17, 29.32], [-21.59, 3.16, 38.93], [-17.48, 3.16, 38.96], [-18.96, 1.57, 38.65], [-17.31, 3.16, 36.68], [-18.82, 1.57, 36.55], [-20.32, 3.17, 36.35], [-18.56, 1.56, 34.38], [-20.07, 3.17, 34.18], [-21.59, 1.59, 33.97], [-19.83, 3.17, 32.01], [-21.34, 1.6, 31.77], [-17.32, 1.56, 31.68], [-21.19, 1.62, 29.56], [-0.48, 6.37, 29.45], [-18.53, 3.14, 29.33]], "relaxed_positions_A": [[-17.73, 5.92, 7.84], [-15.51, 4.46, 7.12], [-15.51, 3.23, 9.42], [-17.73, 1.75, 9.48], [-17.72, 0.0, 11.69], [-15.51, 4.65, 11.69], [-15.51, 3.19, 13.9], [-17.72, 1.73, 13.9], [-17.72, 0.0, 16.12], [-15.51, 4.65, 16.12], [-15.51, 3.19, 18.33], [-17.72, 1.73, 18.33], [-17.72, 0.0, 20.55], [-15.51, 4.65, 20.55], [-15.45, 3.16, 22.77], [-17.69, 1.76, 22.8], [-17.75, 6.38, 24.98], [-15.45, 4.79, 24.9], [-15.09, 4.57, 27.48], [-19.21, 1.52, 27.12], [-13.3, 5.92, 7.84], [-11.08, 4.46, 7.12], [-11.08, 3.23, 9.42], [-13.29, 1.75, 9.48], [-13.29, 0.0, 11.69], [-11.08, 4.65, 11.69], [-11.08, 3.19, 13.9], [-13.29, 1.73, 13.9], [-13.29, 0.0, 16.12], [-11.08, 4.65, 16.12], [-11.08, 3.19, 18.33], [-13.29, 1.73, 18.33], [-13.29, 0.0, 20.55], [-11.08, 4.65, 20.55], [-11.13, 3.4, 22.94], [-13.21, 1.74, 22.86], [-13.2, 0.18, 25.23], [-11.08, 4.62, 25.39], [-8.66, 4.53, 27.29], [-14.96, 1.47, 27.27], [-8.86, 5.92, 7.84], [-6.65, 4.46, 7.12], [-6.65, 3.23, 9.42], [-8.86, 1.75, 9.48], [-8.86, 0.0, 11.69], [-6.65, 4.65, 11.69], [-6.65, 3.19, 13.9], [-8.86, 1.73, 13.9], [-8.86, 0.0, 16.12], [-6.65, 4.65, 16.12], [-6.65, 3.19, 18.33], [-8.86, 1.73, 18.33], [-8.86, 0.0, 20.55], [-6.65, 4.65, 20.55], [-6.68, 3.19, 22.74], [-8.95, 1.84, 22.7], [-9.02, 0.01, 24.74], [-6.72, 4.71, 24.9], [-5.73, 3.62, 27.17], [-8.68, 1.52, 27.22], [-4.43, 5.92, 7.84], [-2.22, 4.46, 7.12], [-2.22, 3.23, 9.42], [-4.43, 1.75, 9.48], [-4.43, 0.0, 11.69], [-2.22, 4.65, 11.69], [-2.22, 3.19, 13.9], [-4.43, 1.73, 13.9], [-4.43, 0.0, 16.12], [-2.22, 4.65, 16.12], [-2.22, 3.19, 18.33], [-4.43, 1.73, 18.33], [-4.43, 0.0, 20.55], [-2.22, 4.65, 20.55], [-2.11, 3.02, 22.58], [-4.46, 1.76, 22.71], [-4.35, 6.16, 24.58], [-2.3, 4.33, 24.78], [-3.18, 3.32, 27.24], [-3.33, 0.09, 27.36], [-0.0, 5.92, 7.84], [-19.94, 4.46, 7.12], [-19.94, 3.23, 9.42], [-0.0, 1.75, 9.48], [0.0, 0.0, 11.69], [-19.94, 4.65, 11.69], [-19.94, 3.19, 13.9], [0.0, 1.73, 13.9], [0.0, 0.0, 16.12], [-19.94, 4.65, 16.12], [-19.94, 3.19, 18.33], [0.0, 1.73, 18.33], [0.0, 0.0, 20.55], [-19.94, 4.65, 20.55], [-19.98, 3.11, 22.72], [-22.12, 1.58, 22.78], [-0.28, 6.29, 25.17], [-20.05, 4.78, 24.77], [-19.78, 4.37, 27.32], [-0.33, 2.09, 26.87], [-5.02, 4.74, 38.92], [-0.91, 4.74, 38.96], [-2.38, 3.14, 38.64], [-0.73, 4.74, 36.67], [-2.24, 3.14, 36.54], [-3.75, 4.74, 36.34], [-1.98, 3.14, 34.38], [-3.5, 4.74, 34.17], [-5.01, 3.16, 33.97], [-3.24, 4.75, 32.0], [-4.76, 3.15, 31.8], [-0.73, 3.16, 31.65], [-4.59, 3.13, 29.63], [-6.05, 1.53, 29.46], [-1.94, 4.83, 29.32], [-16.09, 4.74, 38.92], [-11.98, 4.74, 38.96], [-13.46, 3.14, 38.64], [-11.81, 4.74, 36.67], [-13.32, 3.14, 36.54], [-14.83, 4.74, 36.34], [-13.06, 3.14, 34.38], [-14.58, 4.74, 34.17], [-16.09, 3.16, 33.97], [-14.32, 4.74, 32.02], [-15.82, 3.14, 31.81], [-11.8, 3.14, 31.66], [-15.62, 3.1, 29.68], [-17.1, 1.52, 29.51], [-13.02, 4.73, 29.41], [-10.56, 6.33, 38.92], [-6.44, 6.33, 38.96], [-7.92, 4.74, 38.64], [-6.27, 6.33, 36.67], [-7.78, 4.74, 36.54], [-9.29, 6.34, 36.34], [-7.52, 4.73, 34.38], [-9.04, 6.34, 34.17], [-10.55, 4.76, 33.97], [-8.77, 6.34, 32.01], [-10.29, 4.74, 31.82], [-6.28, 4.74, 31.66], [-10.13, 4.74, 29.72], [-11.59, 3.15, 29.38], [-7.52, 6.33, 29.28], [-5.02, 1.55, 38.92], [-0.91, 1.55, 38.96], [-2.38, 6.33, 38.64], [-0.73, 1.55, 36.67], [-2.24, 6.34, 36.54], [-3.75, 1.55, 36.34], [-1.98, 6.33, 34.38], [-3.5, 1.55, 34.17], [-5.01, 6.35, 33.97], [-3.24, 1.56, 32.0], [-4.77, 6.34, 31.84], [-0.72, 0.0, 31.64], [-4.64, 6.34, 29.74], [-6.06, 4.77, 29.42], [-1.92, 1.65, 29.24], [-21.63, 6.33, 38.92], [-17.52, 6.33, 38.96], [-19.0, 4.74, 38.64], [-17.35, 6.33, 36.67], [-18.86, 4.74, 36.54], [-20.36, 6.34, 36.34], [-18.6, 4.73, 34.38], [-20.11, 6.34, 34.17], [-21.63, 4.76, 33.97], [-19.85, -0.01, 32.0], [-21.37, 4.77, 31.81], [-17.32, 4.73, 31.64], [-21.18, 4.78, 29.72], [-0.5, 3.27, 29.5], [-18.53, 6.27, 29.29], [-16.09, 1.55, 38.92], [-11.98, 1.55, 38.96], [-13.46, 6.33, 38.64], [-11.81, 1.55, 36.67], [-13.32, 6.34, 36.54], [-14.83, 1.55, 36.34], [-13.06, 6.33, 34.38], [-14.58, 1.55, 34.17], [-16.09, 6.35, 33.97], [-14.31, 1.54, 32.0], [-15.82, 6.33, 31.81], [-11.8, 6.35, 31.65], [-15.63, 6.32, 29.65], [-17.1, 4.71, 29.36], [-13.0, 1.54, 29.32], [-10.56, 3.14, 38.92], [-6.44, 3.14, 38.96], [-7.92, 1.55, 38.64], [-6.27, 3.14, 36.67], [-7.78, 1.55, 36.54], [-9.29, 3.15, 36.34], [-7.52, 1.54, 34.38], [-9.04, 3.15, 34.17], [-10.55, 1.57, 33.97], [-8.77, 3.14, 32.01], [-10.29, 1.55, 31.81], [-6.28, 1.56, 31.66], [-10.13, 1.56, 29.69], [-11.59, 6.32, 29.38], [-7.51, 3.14, 29.31], [-21.63, 3.14, 38.92], [-17.52, 3.14, 38.96], [-19.0, 1.55, 38.64], [-17.35, 3.14, 36.67], [-18.86, 1.55, 36.54], [-20.36, 3.15, 36.34], [-18.6, 1.54, 34.38], [-20.11, 3.15, 34.17], [-21.63, 1.57, 33.97], [-19.85, 3.14, 32.01], [-21.36, 1.57, 31.76], [-17.34, 1.54, 31.67], [-21.19, 1.61, 29.55], [-0.48, 6.34, 29.44], [-18.53, 3.13, 29.34]], "largest_force_eV_per_A": 0.057}, "notes_on_the_results": {"warnings": ["The Fermi level has reached r²SCAN's own conduction band, whose carriers hold it back, so the barriers are less sure. The edges are read just behind the relaxed atoms.", "The joined cell has rearranged, moving an atom of Zn in CdZnTe₂ by 2.8 Å, and another search could end elsewhere.", "The crystals have begun to react or mix, and the values include that. These atoms have lost at least half of their shortest bonds to their own crystal, and are bonded to the other: 1 Zn of CdZnTe₂ (from Te to Ta)."]}, "run_times": ["structure search with the learned potential PET-MAD and D3 (220 atoms): 391 s on 16 vCPUs (AMD EPYC).", "r²SCAN+rVV10 potentials and edges of a bulk crystal in our DFT code (4 atoms): 5 s on 16 vCPUs (AMD EPYC).", "HSE06 band edges of a bulk crystal in our DFT code (4 atoms): 8 s on 16 vCPUs (AMD EPYC).", "r²SCAN+rVV10 relaxation of a slab in our DFT code, 2 runs (220 atoms): 992 to 1,458 s each on 60 vCPUs (AMD EPYC, Intel Xeon).", "r²SCAN+rVV10 single point of a slab in our DFT code, 2 runs (220 atoms): 434 to 448 s each on 60 vCPUs (AMD EPYC).", "r²SCAN+rVV10 relaxation of a slab in our DFT code, 3 runs (100 to 120 atoms): 226 to 419 s each on 16 vCPUs (Intel Xeon).", "r²SCAN+rVV10 single point of a slab in our DFT code, 3 runs (100 to 120 atoms): 118 to 440 s each on 16 vCPUs (Intel Xeon)."]}